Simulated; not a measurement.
{"series": "Wet etching by NH₂O⁻, with 3 further water molecules: Si–OSiH₃, with F or CH₃ on the centre", "what_changes": "the number of CH₃ groups on the centre", "about": "These values are gathered from the members' own records, and the series may have further members that aren't given here. A pair of members is compared in the methods that have both. The methods disagree on it if two put it in opposite orders, each by more than any stated margin, and it's otherwise too close to tell if one is within that margin. Signs are counted likewise. A percentage is null where the mean size is within the margin. Agreement between methods doesn't show that they're right.", "quantities": [{"quantity": "the free-energy barrier at 25 °C, in kJ/mol, as the largest rise from the separate reactants, their complex or an intermediate", "methods_and_checks": ["Each cluster is a free molecule, whose name gives the bond that breaks after a dash, or as atoms 1 and 2 of its SMILES, and one step's rate isn't a film's etch rate. The functionals' values are def2-TZVPD single points by PySCF 2.15.1, in SMD water unless another continuum is named, on B3LYP-D4's structures, which a learned potential proposed, and with B3LYP-D4's vibrations. Any CCSD(T) is Psi4 1.11's DLPNO, with MP2's correction to the basis limit and ωB97M-V's solvation. The separate reactants are the cluster alone, and the etchant with its waters, each at 1 mol/L but for water, which is pure. Every method's barrier is along the path whose top is the lowest found by ωB97M-V, though it may start from a minimum beside that path, and every method's highest free energy is on that same path, which needn't be the lowest by the other methods. These calculations missed their check against measurements. ωB97M-V's barriers are 13 kJ/mol (17%) off on average for molecules in water, and order 49 of 53 clearly different pairs rightly, but its differences are about as far off as the measured ones are large. Against films' etch rates it's 27 kJ/mol (30%) off for Si, Ge and their compounds, and 44 (54%) too low for metals' oxides. It orders only 24 of 35 clear pairs of films rightly, and wrongly makes nitride faster than silica in dilute HF, and Ge slower than Si in H₂O₂."], "members": [{"member": "SiF₃–OSiH₃", "note": "Associative.", "ωB97M-V": 58.3, "PBE0-D3(BJ)": 55.3, "r²SCAN-D4": 52.9, "LC-ωPBE-D3(BJ)": 59.2, "CCSD(T)": 63.1, "ωB97M-V in C-PCM": 61.1}, {"member": "Si(CH₃)₃–OSiH₃", "note": "Associative.", "ωB97M-V": 61.9, "PBE0-D3(BJ)": 71.3, "r²SCAN-D4": 66.3, "LC-ωPBE-D3(BJ)": 72.5, "ωB97M-V in C-PCM": 63.7}], "agreement": {"margin": 4.0, "all methods": {"on_each_member's_sign": {"agree": 2, "disagree": 0}, "on_each_pair's_order": {"agree": 0, "disagree": 0, "too_close_to_tell": 1}}, "PBE0-D3(BJ) against ωB97M-V": {"on_each_member's_sign": {"agree": 2, "disagree": 0}, "on_each_pair's_order": {"agree": 0, "disagree": 0, "too_close_to_tell": 1}, "mean_difference": 3.2, "mean_absolute_difference_as_percent_of_the_mean_size": 10.3, "mean_absolute_difference_in_changes_between_members_as_percent_of_their_mean_size": null}, "r²SCAN-D4 against ωB97M-V": {"on_each_member's_sign": {"agree": 2, "disagree": 0}, "on_each_pair's_order": {"agree": 0, "disagree": 0, "too_close_to_tell": 1}, "mean_difference": -0.5, "mean_absolute_difference_as_percent_of_the_mean_size": 8.2, "mean_absolute_difference_in_changes_between_members_as_percent_of_their_mean_size": null}, "LC-ωPBE-D3(BJ) against ωB97M-V": {"on_each_member's_sign": {"agree": 2, "disagree": 0}, "on_each_pair's_order": {"agree": 0, "disagree": 0, "too_close_to_tell": 1}, "mean_difference": 5.75, "mean_absolute_difference_as_percent_of_the_mean_size": 9.6, "mean_absolute_difference_in_changes_between_members_as_percent_of_their_mean_size": null}, "ωB97M-V in C-PCM against ωB97M-V": {"on_each_member's_sign": {"agree": 2, "disagree": 0}, "on_each_pair's_order": {"agree": 0, "disagree": 0, "too_close_to_tell": 1}, "mean_difference": 2.3, "mean_absolute_difference_as_percent_of_the_mean_size": 3.8, "mean_absolute_difference_in_changes_between_members_as_percent_of_their_mean_size": null}}}, {"quantity": "the path's highest free energy above the separate reactants at 25 °C, in kJ/mol", "methods_and_checks": ["Each cluster is a free molecule, whose name gives the bond that breaks after a dash, or as atoms 1 and 2 of its SMILES, and one step's rate isn't a film's etch rate. The functionals' values are def2-TZVPD single points by PySCF 2.15.1, in SMD water unless another continuum is named, on B3LYP-D4's structures, which a learned potential proposed, and with B3LYP-D4's vibrations. Any CCSD(T) is Psi4 1.11's DLPNO, with MP2's correction to the basis limit and ωB97M-V's solvation. The separate reactants are the cluster alone, and the etchant with its waters, each at 1 mol/L but for water, which is pure. Every method's barrier is along the path whose top is the lowest found by ωB97M-V, though it may start from a minimum beside that path, and every method's highest free energy is on that same path, which needn't be the lowest by the other methods. These calculations missed their check against measurements. ωB97M-V's barriers are 13 kJ/mol (17%) off on average for molecules in water, and order 49 of 53 clearly different pairs rightly, but its differences are about as far off as the measured ones are large. Against films' etch rates it's 27 kJ/mol (30%) off for Si, Ge and their compounds, and 44 (54%) too low for metals' oxides. It orders only 24 of 35 clear pairs of films rightly, and wrongly makes nitride faster than silica in dilute HF, and Ge slower than Si in H₂O₂."], "members": [{"member": "SiF₃–OSiH₃", "ωB97M-V": 40.0, "PBE0-D3(BJ)": 42.0, "r²SCAN-D4": 37.7, "LC-ωPBE-D3(BJ)": 45.1, "CCSD(T)": 45.3, "ωB97M-V in C-PCM": 42.6}, {"member": "Si(CH₃)₃–OSiH₃", "ωB97M-V": 61.9, "PBE0-D3(BJ)": 71.3, "r²SCAN-D4": 66.3, "LC-ωPBE-D3(BJ)": 72.5, "ωB97M-V in C-PCM": 63.7}], "agreement": {"margin": 4.0, "all methods": {"on_each_member's_sign": {"agree": 2, "disagree": 0}, "on_each_pair's_order": {"agree": 1, "disagree": 0}}, "PBE0-D3(BJ) against ωB97M-V": {"on_each_member's_sign": {"agree": 2, "disagree": 0}, "on_each_pair's_order": {"agree": 1, "disagree": 0}, "mean_difference": 5.7, "mean_absolute_difference_as_percent_of_the_mean_size": 11.2, "mean_absolute_difference_in_changes_between_members_as_percent_of_their_mean_size": 33.8}, "r²SCAN-D4 against ωB97M-V": {"on_each_member's_sign": {"agree": 2, "disagree": 0}, "on_each_pair's_order": {"agree": 1, "disagree": 0}, "mean_difference": 1.05, "mean_absolute_difference_as_percent_of_the_mean_size": 6.6, "mean_absolute_difference_in_changes_between_members_as_percent_of_their_mean_size": 30.6}, "LC-ωPBE-D3(BJ) against ωB97M-V": {"on_each_member's_sign": {"agree": 2, "disagree": 0}, "on_each_pair's_order": {"agree": 1, "disagree": 0}, "mean_difference": 7.85, "mean_absolute_difference_as_percent_of_the_mean_size": 15.4, "mean_absolute_difference_in_changes_between_members_as_percent_of_their_mean_size": 25.1}, "ωB97M-V in C-PCM against ωB97M-V": {"on_each_member's_sign": {"agree": 2, "disagree": 0}, "on_each_pair's_order": {"agree": 1, "disagree": 0}, "mean_difference": 2.2, "mean_absolute_difference_as_percent_of_the_mean_size": 4.3, "mean_absolute_difference_in_changes_between_members_as_percent_of_their_mean_size": 3.7}}}]}